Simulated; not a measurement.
{"property": "ideal shear strength", "host": "MgF2", "host_structure": "rutile-type", "load": "shear on (1 1 0) along [0 0 1]", "series": ["Ideal strengths of rutile-type MgF2", "The ideal strength of rutile-type crystals in shear on (1 1 0) along [0 0 1]"], "definition": "The crystal's (1 1 0) planes, whose normal is z, are sheared evenly towards [0 0 1], which is x, with its atoms and the other five stresses relaxed. The ideal strength is the first peak of the true stress against the engineering strain, along a path that keeps the cell's periodicity and the symmetry that the load leaves. It is an upper bound for a crystal with no defects, and real ones usually fail far below it.", "method": "r²SCAN, PBEsol and RPBE each relaxed the crystal and followed its own path, in VASP 6.6.1 (a patched build), in a cell of 6 atoms with 432 k-points and Gaussian smearing of 0.07 eV. All values are from plane waves to 600 eV and the PAW datasets Mg and F_GW_new. Stresses were corrected for the basis's Pulay stress. An optimiser of ours relaxed whatever the load's symmetry leaves free, until what was left should change the stress by about 1% or 0.02 GPa, though a point, even the peak, can be some 6% high where the crystal is about to give way. The highest point was then nudged, within that symmetry, and relaxed again more tightly. A fall of under 2% or 0.03 GPa isn't counted as a peak. The peak is the highest calculated point, so its strain can be off by half a step, and its stress can be about 2% low. HSE06 is a single point at r²SCAN's peak, on 54 k-points. Its stress is the slope of its energy along that path, with r²SCAN's change to the finer mesh added, so it only estimates its own peak. The runs had no spin. r²SCAN's path was tested near its highest stress, and further back if it was unstable there. The test took the phonons by finite displacements (Phonopy), at the 4 wavevectors of a supercell of 24 atoms with 28 k-points, and long waves in every direction from the elastic constants under that stress. It misses instabilities at other wavevectors, and any that has healed by that strain. Wavevectors are in the conventional cell's reciprocal vectors. Gaps are those on the k-mesh. There is no spin–orbit coupling, zero-point motion or temperature.", "known_errors": "On the cases calculated so far, the main method missed its check against published measurements, most of them taken from abstracts or at second hand: a crystal's lowest limit in shear differed from the stress at an indenter's first pop-in by 38% (1.9 GPa) at the median of 22 crystals, and was the higher in 12, and the order was right in 83% of the pairs whose measurements differ by over 30%. In a sample of cases, a finer k-mesh with less smearing moved most peaks by under 1%, but several metals' by up to 7%. Where a curve pauses, the mesh can also decide whether that pause counts as the first peak, and so change the value severalfold. Single points in a second code, our DFT code, on the same structures gave most peak stresses within 2%, and all over 1 GPa within 6%. Where PBEsol's peak was estimated in the same way as HSE06's, as a test, it missed that functional's own by 1% at the median, but by over 10% in a few cases.", "peak_stress_GPa": {"r2SCAN": 11.0, "PBEsol": 9.82, "RPBE": 8.68, "HSE06": 10.6}, "agreement": "The methods span 2.32 GPa, or 23% of their mean size.", "strain_at_the_peak_percent": {"r2SCAN": 24.5, "PBEsol": 24.5, "RPBE": 23.4}, "how_the_path_ends": {"r2SCAN, PBEsol and RPBE": "The stress passes through a smooth peak."}, "earlier_instability": "In r²SCAN no tested phonon or long wave is clearly unstable at a strain of 24.5%, where the stress is 100% of its highest.", "peak_stress_over_modulus_under_this_load_r2SCAN": 0.187, "unstrained_crystal": {"space_group": "P4_2/mnm (136)", "conventional_cell_to_which_the_indices_refer": {"r2SCAN": {"a_ang": 4.61, "c_ang": 3.035}, "PBEsol": {"a_ang": 4.632, "c_ang": 3.056}, "RPBE": {"a_ang": 4.77, "c_ang": 3.125}}, "modulus_under_this_load_from_the_elastic_constants_r2SCAN_GPa": 58, "the_same_from_a_parabola_through_the_path's_first_three_points_r2SCAN_GPa": 59, "structure_r2SCAN": {"cell_ang": [[0.0, 3.26, 3.26], [0.0, -3.26, 3.26], [3.035, 0.0, 0.0]], "atoms_ang": ["Mg 0.000 0.000 0.000", "Mg 1.518 0.000 3.260", "F 0.000 0.000 1.975", "F 0.000 0.000 4.545", "F 1.518 -1.975 3.260", "F 1.518 1.975 3.260"]}}, "path_r2SCAN": {"columns": ["strain_percent", "stress_GPa", "energy_meV_per_atom", "volume_change_percent", "strain_along_z_percent", "the_Mg–F_bond_that_stretches_most_ang", "gap_eV"], "rows": ["0.0 | 0.0 | 0.0 | 0.0 | 0.0 | 1.975 | 8.1", "1.4 | 0.82 | 0.4 | 0.0 | 0.0 | 1.975 | 8.1", "3.5 | 2.04 | 2.4 | 0.0 | 0.0 | 1.977 | 8.09", "7.0 | 4.04 | 9.6 | 0.1 | 0.2 | 1.985 | 8.04", "10.5 | 5.97 | 21.4 | 0.2 | 0.5 | 1.997 | 7.96", "14.0 | 7.75 | 37.7 | 0.4 | 0.9 | 2.016 | 7.86", "17.5 | 9.29 | 58.1 | 0.6 | 1.4 | 2.041 | 7.74", "21.0 | 10.4 | 82.0 | 0.8 | 2.1 | 2.079 | 7.61", "24.5 | 11.0 | 108.3 | 1.2 | 3.0 | 2.134 | 7.48", "28.0 | 10.6 | 134.9 | 1.7 | 4.1 | 2.205 | 7.36"]}, "tests_of_stability_r2SCAN": {"columns": ["strain_percent", "lowest_phonon", "stiffness_of_the_softest_long_wave_GPa"], "rows": ["24.5 | 1.07 THz at q = (0.5, 0.5, 0) | 3.3"]}, "path_PBEsol_strain_percent_and_stress_GPa": "0.0 0.0; 1.4 0.73; 3.5 1.83; 7.0 3.63; 10.5 5.37; 14.0 6.96; 17.5 8.33; 21.0 9.37; 24.5 9.82; 26.2 9.74; 28.0 9.44", "path_RPBE_strain_percent_and_stress_GPa": "0.0 0.0; 1.4 0.68; 3.5 1.68; 7.0 3.33; 10.5 4.9; 14.0 6.35; 17.5 7.56; 21.0 8.44; 23.4 8.68; 24.5 8.66; 25.4 8.57; 26.2 8.36; 28.0 7.74", "at_the_highest_stress_r2SCAN": {"space_group": "C2/m (12)", "stresses_xx_yy_zz_yz_xz_xy_GPa_tension_positive": [0.0, 0.0, 0.01, 0.0, 11.0, 0.0], "bonds_in_the_cell_with_their_lengths_unstrained_and_here_ang": ["2 Mg–F: 1.98 to 2.13", "2 Mg–F: 1.99 to 2.08", "2 Mg–F: 1.98 to 1.98", "4 Mg–F: 1.99 to 1.98", "2 Mg–F: 1.99 to 1.90"], "structure": {"cell_ang": [[0.799, 3.306, 3.357], [0.799, -3.306, 3.357], [2.942, 0.0, 0.0]], "atoms_ang": ["Mg 0.000 0.000 0.000", "Mg 2.269 0.000 3.357", "F 0.677 0.000 2.023", "F 0.920 0.000 4.691", "F 2.269 -1.983 3.357", "F 2.269 1.983 3.357"]}}, "gaps_there_on_HSE06's_mesh_eV": {"HSE06": 8.87, "r2SCAN": 7.48}, "run_times": ["r²SCAN relaxation of the crystal, in VASP (6 atoms): 260 s on 16 vCPUs (AMD EPYC).", "r²SCAN relaxations along the path, in VASP (6 atoms): 583 s on 16 vCPUs (AMD EPYC).", "HSE06 single point at the peak, in VASP (6 atoms): 99 s on 32 vCPUs (AMD EPYC).", "r²SCAN single point at the peak, in VASP (6 atoms): 18 s on 16 vCPUs (AMD EPYC).", "r²SCAN phonons and stiffness of the unstrained crystal, in VASP (24 atoms): 352 s on 32 vCPUs (Intel Xeon).", "r²SCAN phonons and stiffness of the strained crystal, in VASP (24 atoms): 960 s on 32 vCPUs (AMD EPYC).", "PBEsol relaxation of the crystal, in VASP (6 atoms): 31 s on 16 vCPUs (AMD EPYC).", "PBEsol relaxations along the path, in VASP (6 atoms): 283 s on 16 vCPUs (AMD EPYC).", "RPBE relaxation of the crystal, in VASP (6 atoms): 34 s on 16 vCPUs (AMD EPYC).", "RPBE relaxations along the path, in VASP (6 atoms): 313 s on 16 vCPUs (AMD EPYC)."]}